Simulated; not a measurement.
{"formula": "W6Mn7", "space_group": "R-3m", "property": "altermagnetism and spin splitting", "method": {"name": "r²SCAN", "program": "dft", "known_error": "Its classing of a given order agreed with a second analysis for all 137 antiferromagnets in our tests, so it is as sure as the calculated order and structure."}, "notes": ["The values leave out spin–orbit coupling.", "The remaining notes are on the crystal's structure and ground state.", "r²SCAN can give a metal moments that are too large, or that the real one lacks, and can choose the wrong order."], "caution": "The crystal's structure or ground state is in some doubt; see the notes after the results.", "values": {"is_altermagnet": false, "largest_spin_moment_within_a_sphere_μB": 2.64}, "structure": {"cell": {"a": 4.844, "c": 26.337}, "sites": [["W", "6c", 0, 0, 0.1635], ["W", "6c", 0, 0, 0.3518], ["W", "6c", 0, 0, 0.452], ["Mn", "3a", 0, 0, 0], ["Mn", "18h", 0.1616, 0.8384, 0.7426]], "relaxed_in": "r²SCAN", "starting_structure": "a guess, made by putting other elements into another crystal's structure, and relaxing or resizing it with learned potentials"}, "ground_state": {"method": "r²SCAN", "program": "dft", "energy_above_hull_meV_per_atom": 101, "magnetic_order": "antiferromagnetic"}, "notes_on_the_results": {"notes": ["In the calculated order, spins are opposed in 2/3 of the Mn2–Mn2 pairs at 2.35 Å and in all of the Mn1–Mn2 pairs at 2.46 Å. An element's sites are numbered as they come in the structure. The real crystal's pattern can be another.", "It isn't an altermagnet, since a translation takes one spin's atoms to the other's, which makes the two spins' bands the same at every k-point. None of the orders that were searched is one.", "The remaining notes are on the crystal's structure and ground state.", "In its magnetic order, a distortion strains the crystal by up to 0.5% and shifts atoms by up to 0.05 Å, which is averaged out in the structure that is given."]}}